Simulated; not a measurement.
{"formula": "GaCr3Se6", "space_group": "P3m1", "property": "magnetic ground state among collinear orders", "method": {"name": "r²SCAN", "program": "dft", "known_error": "On metals of V to Ni other than oxides and halides in our tests, it told rightly whether a magnet has a net moment or is an antiferromagnet in 82 of 96, made strong magnets' net moments 14% too large on average, and gave moments to 13 of 22 that have no magnetic order. Its competing phases and elements may have used any of our builds. Put on one zero, their energies agreed within 0.13 meV per atom in nine of ten, but about one magnetic run in fifty ended in another state."}, "notes": ["The moments are spins alone, and a site's is that within a sphere whose radius is about 0.4 of its atom's shortest bond.", "A label such as Ga1 counts that element's sites, in the structure's order.", "The polarisation is averaged over about 0.1 eV.", "Moments that are too large can reverse the polarisation's sign, as they do in iron.", "In our tests r²SCAN made most magnetic metals' net moments too large, a few by over half. A weak moment can be several times too large, and even a large one may not be real.", "Without a U, r²SCAN can turn an insulating sulfide or selenide with moments into a metal, as r²SCAN did GaV₄S₈ in our tests, though most such metals had no gap in HSE06 either."], "caution": "Some of these results are doubtful; see the notes after them.", "structure": {"cell": {"a": 7.43, "c": 18.222}, "sites": [["Ga", "1a", 0, 0, 0], ["Ga", "1a", 0, 0, 0.2561], ["Ga", "1b", "1/3", "2/3", 0.3381], ["Ga", "1c", "2/3", "1/3", 0.6749], ["Cr", "1a", 0, 0, 0.6234], ["Cr", "1b", "1/3", "2/3", 0.9525], ["Cr", "1c", "2/3", "1/3", 0.2984], ["Cr", "3d", 0.1767, 0.8233, 0.7968], ["Cr", "3d", 0.5024, 0.4976, 0.1274], ["Cr", "3d", 0.8383, 0.1617, 0.4677], ["Se", "1a", 0, 0, 0.3888], ["Se", "1a", 0, 0, 0.8688], ["Se", "1b", "1/3", "2/3", 0.2033], ["Se", "1b", "1/3", "2/3", 0.7179], ["Se", "1c", "2/3", "1/3", 0.0549], ["Se", "1c", "2/3", "1/3", 0.5386], ["Se", "3d", 0.1567, 0.8433, 0.5432], ["Se", "3d", 0.179, 0.821, 0.0473], ["Se", "3d", 0.4902, 0.5098, 0.876], ["Se", "3d", 0.5113, 0.4887, 0.3835], ["Se", "3d", 0.8214, 0.1786, 0.2101], ["Se", "3d", 0.8457, 0.1543, 0.7155]], "relaxed_in": "r²SCAN", "starting_structure": "a guess, made by putting other elements into another crystal's structure, and relaxing or resizing it with learned potentials"}, "values": {"magnetic_order": "ferromagnetic", "kind_of_order_is_decided_in_this_method": false, "net_moment_μB_per_formula_unit": 8.94, "magnetisation_T": 0.48, "site_moments_μB": {"Ga1": 0.03, "Ga4": 0.03, "Cr1": 2.92, "Cr2": 2.88, "Cr3": 2.95, "Cr4": 2.9, "Cr5": 2.92, "Cr6": 2.9, "Se1": -0.07, "Se2": -0.08, "Se3": -0.04, "Se4": -0.18, "Se5": -0.13, "Se6": -0.1, "Se7": -0.15, "Se8": -0.08, "Se9": -0.15, "Se10": -0.06, "Se11": -0.08, "Se12": -0.07}, "spin_polarisation_at_fermi_level_percent": 90, "list_of_orders": [{"order": "parallel spins", "energy_meV_per_magnetic_atom": 0}, {"order": "spins opposed in none of the Cr2–Cr4 pairs at 3.48 Å, none of the Cr3–Cr5 pairs at 3.76 Å, all of the Cr3–Cr6 pairs at 3.79 Å, none of the Cr2–Cr5 pairs at 3.86 Å and none of the Cr1–Cr4 pairs at 3.89 Å", "energy_meV_per_magnetic_atom": 1.8}, {"order": "spins opposed in none of the Cr2–Cr4 pairs at 3.48 Å, none of the Cr3–Cr5 pairs at 3.76 Å, none of the Cr3–Cr6 pairs at 3.79 Å, all of the Cr2–Cr5 pairs at 3.86 Å and none of the Cr1–Cr4 pairs at 3.89 Å", "energy_meV_per_magnetic_atom": 2.2}, {"order": "spins opposed in all of the Cr2–Cr4 pairs at 3.48 Å, none of the Cr3–Cr5 pairs at 3.76 Å, all of the Cr3–Cr6 pairs at 3.79 Å, none of the Cr2–Cr5 pairs at 3.86 Å and none of the Cr1–Cr4 pairs at 3.89 Å", "energy_meV_per_magnetic_atom": 10.5}]}, "ground_state": {"method": "r²SCAN", "program": "dft", "energy_above_hull_meV_per_atom": 15}, "notes_on_the_results": {"notes": ["By their coarse meshes of k-points, the list's energies can be several meV off.", "The magnetic order is undecided, since the lowest states are too close to rank with confidence. One of them has opposed spins and no net moment, and the values are for another.", "This is the lowest state found from 59 collinear starts. The list's distances and energies, per Cr, are from rougher runs with fewer k-points, on the structure relaxed from parallel spins. With the two compared states relaxed and with the full k-points, the best other state (spins opposed in none of the Cr2–Cr4 pairs at 3.48 Å, none of Cr3–Cr5 at 3.76 Å, all of Cr3–Cr6 at 3.79 Å, none of Cr2–Cr5 at 3.86 Å and all of Cr1–Cr4 at 3.89 Å) lies 2.6 meV per Cr higher. The list leaves out further states, from +2.6 up."]}}